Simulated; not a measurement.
{"formula": "Ba6Rh5O15", "space_group": "R32", "property": "orbital make-up of the electronic states", "method": {"name": "r²SCAN, with Löwdin's projections of the states", "program": "our DFT code", "known_error": "In our tests on 61 crystals, our DFT code and VASP agreed within 0.05 eV on a centre and 1 point on a share nine times in ten, but another choice of orbitals often changes a share by 10 to 60% of itself, and typically moves a centre by 0.1 eV, or by 0.3 for an early metal's d and 0.7 for a metal's p."}, "notes": ["Our DFT code projects the states on free atoms' orbitals, made orthogonal by Löwdin's method, and our own script averages over energy, so counts and shares are approximate.", "A shell's centre is the mean energy of the middle 80% of its filled states, over all its element's atoms, and its marks are the means around their 10% and 90% points. Its count includes its share of the bonds, so a formally empty shell has one too.", "What a shell has below the lowest energy that is counted, as in the 2s bands of N, O and F, is left out, so its count can be short.", "Energies are from the valence-band top, and states are counted down to −12 eV, or −17 for Ba 5p. A shell may have gaps between its marks, so its centre is a mean and needn't be a level. Weight in a distant band can pull a mark far out, and the centre too.", "The shares of the highest filled and the lowest empty state are means over any states that are degenerate with them. Those within 0.3 eV can differ, since a flatter band nearby can outweigh that state.", "The rest of the states lies in shells that aren't named, such as most elements' outer s, or in no orbital, as between the atoms. Most metals' empty p shells aren't projected on, so their neighbours' counts and shares take in part of that weight.", "The empty d shell of Ba is projected on for the shares, and not for the counts.", "The d shell of Ba is wide enough to take in part of the neighbours' states, so its weight in the filled states can be too high.", "These states are calculated without spin–orbit coupling, which would split Ba 5p.", "The remaining notes are on the crystal's structure and ground state.", "r²SCAN can choose the wrong magnetic order, or give one to a crystal that really has none."], "caution": "The crystal's structure or ground state is in some doubt; see the notes after the results.", "structure": {"cell": {"a": 10.118, "c": 13.233}, "sites": [["Ba", "9d", 0.6443, 0, 0], ["Ba", "9e", 0.3262, 0, 0.5], ["Rh", "3a", 0, 0, 0], ["Rh", "6c", 0, 0, 0.2116], ["Rh", "6c", 0, 0, 0.4057], ["O", "9e", 0.8416, 0, 0.5], ["O", "18f", 0.0124, 0.1643, 0.6876], ["O", "18f", 0.0268, 0.8697, 0.1109]], "relaxed_in": "r²SCAN", "starting_structure": "a guess, made by putting other elements into another crystal's structure, and relaxing or resizing it with learned potentials"}, "values": {"filled_shells": {"Ba 5p": {"electrons_per_atom": 5.9, "centre_eV": -11.91, "lower_mark_eV": -12.3, "upper_mark_eV": -10.6}, "Rh 4d": {"electrons_per_atom": 7.1, "centre_eV": -3.33, "lower_mark_eV": -6.1, "upper_mark_eV": -0.5}, "O 2p": {"electrons_per_atom": 5.0, "centre_eV": -3.52, "lower_mark_eV": -5.8, "upper_mark_eV": -1.2}}, "shares_within_0.3_eV_of_the_valence_band_top_percent": {"Rh 4d": 50, "O 2p": 45, "Ba 5d": 3, "the rest": 2}, "shares_within_0.3_eV_of_the_conduction_band_bottom_percent": {"Rh 4d": 71, "O 2p": 26, "Ba 5d": 2, "the rest": 2}, "shares_of_the_highest_filled_state_percent": {"Rh 4d": 50, "O 2p": 46, "Ba 5d": 2, "the rest": 2}, "shares_of_the_lowest_empty_state_percent": {"Rh 4d": 80, "O 2p": 17, "Ba 5d": 2, "the rest": 1}}, "ground_state": {"method": "r²SCAN", "program": "our DFT code", "energy_above_hull_meV_per_atom": 0, "magnetic_order": "antiferromagnetic"}, "notes_on_the_results": {"notes": ["The highest energy at which Ba 5p holds most of the states is −11.51 eV, and the next band begins 4.25 eV above that.", "The remaining notes are on the crystal's structure and ground state.", "In its magnetic order, a distortion shifts atoms by up to 0.05 Å, which is averaged out in the structure that is given.", "Without a U, the gap in r²SCAN of a compound with moments on an open d shell can be several times too narrow.", "The ground state leaves out spin–orbit coupling, which is strong on Rh, and can change or remove the moments, and with them the order and any gap."]}, "run_times": {"this_property": ["Our DFT code, r²SCAN single point with density of states, 2 runs (52 atoms, 48 k-points, 256-point k-mesh for the density of states, spin-polarised): 13 to 15 min each on 16 vCPUs (AMD EPYC).", "Of these, the runs added for the analysis of the shells (methods run: r²SCAN) used 3.9 vCPU-hours.", "Of these, the runs added for the analysis of the band edges (methods run: r²SCAN) used 3.4 vCPU-hours.", "A calculation may also rest on runs that weren't added for it."]}}